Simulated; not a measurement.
{"property": "binding of a point defect to a dislocation", "host": "Ta", "host_structure": "bcc", "dislocation": "⟨100⟩ edge dislocation", "burgers_vector": "⟨100⟩, 3.28 Å long", "line": "⟨011⟩", "glide_plane": "{011}", "defect": "Si in place of Ta", "series": ["Substitutes for Ta, and its vacancy, at the ⟨100⟩ edge dislocation in Ta, by defect", "Si in place of Ta at the dislocations of Ta, by dislocation", "Substitutional Si at the ⟨100⟩ edge dislocation in bcc elements, by host"], "definition": "The defect's energy in the perfect crystal less that at its best place found at the core, each over the same cell without it, so that a positive value means attraction. The defect is defined by the atoms added and removed, and may take any shape.", "cell": "A periodic cell of 408 atoms, 9.3 Å long along the line, has two straight dislocations of opposite sign. Each lies 19 Å from the nearest other, and the cell was strained to cancel its mean normal stresses across the line, which leaves shear stresses of up to 0.1 GPa. One dislocation takes the defect.", "method": "Plane-wave PAW DFT in our DFT code, at 0 K, with no vibrations or spin–orbit coupling. Every run has a cutoff of 330 eV (the middle of its fade, and below the program's default for many elements), with our DFT code's larger frozen core for Ta, and Gaussian smearing of 0.25 eV. PBEsol relaxed the structures, at its own lattice. The values in r²SCAN and RPBE are single points on those, scaled to each one's own volume. Each supercell's energy follows our DFT code's search for lower electronic states, magnetic ones included. The reference is a perfect supercell of 252 atoms with the same length along the line. Forces are under 0.02 eV/Å, with the atoms over 11 Å across the line from the defect held, on a 1×1×2 k-mesh that is shifted by a quarter step. Half-shifted meshes of 2×2×7 and 3×3×7 in the two cells, run from the same moments with no new search, change PBEsol's binding by +0.01 eV, which is added to each method's value. They also decide between places within 0.08 eV.", "search": "At the core the learned potential PET-MAD made 47 relaxations, from unlike sites and from random leaps. DFT relaxed 4 structures: the lowest of those and some sites picked for their strain or bonding. The perfect crystal was searched likewise, with 1 in DFT.", "known_errors": "This kind of calculation narrowly missed its check against measurements. r²SCAN gave 9 of 13 bindings within a factor of 1.5 (median error 18%), while H in Al, N in Fe, O in Ta and Ag in Al were 36 to 70% too weak. Differences between like cases had 13 of 16 signs right, but a median error of 53%, where 50% was allowed. That covers only the hosts Al, Fe, Ni, Cu, Ag, Ta and W. In a test with embedded-atom potentials, this cell bound a vacancy 25% more strongly in W and 1% more strongly in Fe than a cell over twice as wide. In 5 DFT repeats, a line at least half as long again changed the binding by 0.015 eV (3%) on average. In 11 random cases, a search twice as wide and from another seed changed none by over 0.03 eV (3%). On nine bindings in Al, Cu, Mo and W, eight of them in smaller cells, r²SCAN in VASP differed by 0.012 eV (2%) on average, and by at most 0.035 eV (9%). On 27 in Al, Nb and Ta it differed by 0.029 eV (4%) on average, and most for Fe, whose moments differed too: by 0.12 eV (14%) in Ta, and by 0.23 eV in Nb, where our DFT code found no binding. In 58 tests of r²SCAN, PBEsol and RPBE on small cells, these settings gave forces within 0.5% of those at 600 eV with the default cores.", "binding_energy_eV": {"PBEsol": 2.23, "r²SCAN": 2.36, "RPBE": 2.2}, "agreement": "All find attraction. They span 0.16 eV, or 7% of their mean size.", "by_place": {"about": "PBEsol's binding at each unlike place that it relaxed, on the relaxations' mesh, plus the finer meshes' change of the best place's binding. So the other rows can be 0.1 eV off.", "columns": ["x from the core's middle (Å)", "y", "the clean site's volume (% over the crystal's)", "nearest atoms", "binding (eV)"], "rows": [[0.4, -1.2, -9.6, "11 Ta at 2.60–3.10 Å", 2.23], [-1.2, -1.2, -3.0, "11 Ta at 2.58–3.11 Å", 2.13], [0.4, 2.1, 23.6, "9 Ta at 2.61–2.95 Å", 0.06], [-13.6, -0.2, 0.0, "14 Ta at 2.80–3.31 Å", -0.01, "between the dislocations"]]}, "structures_in_PBEsol": {"about": "Of the main states. Atoms are given in Å from the guest, with z along the line, and at the core y normal to {011}. The crystal's nearest neighbours are 2.84 Å apart. A Löwdin charge depends on its basis, and suits only a comparison of the two places.", "clean_core": {"atoms_unlike_the_crystal's_by_common_neighbour_analysis_in_4.64_ang_of_line": {"other": 10}}, "at_the_core": {"ang_from_the_core's_middle": 1.3, "side": "the extra half-plane's (compressed)", "clean_site's_Voronoi_volume_percent_over_the_crystal's": -9.6, "nearest_atoms": "11 Ta at 2.60–3.10 Å", "ang_off_its_site": 0.11, "host_atoms_that_moved_over_0.3_bonds": 0, "Lowdin_charge_e": -0.25, "moment_added_to_the_cell_muB": 0.0, "atoms": ["Si 0.00 0.00 0.00", "Ta 1.57 -2.07 0.00", "Ta -1.59 -2.07 0.00", "Ta 0.03 2.61 -0.01", "Ta -1.36 0.36 -2.24", "Ta -1.36 0.36 2.24", "Ta 1.31 0.44 2.27", "Ta 1.31 0.44 -2.27", "Ta 2.73 0.57 0.00", "Ta -2.75 0.57 0.00", "Ta 0.00 -2.08 2.30", "Ta 0.00 -2.08 -2.30"]}, "in_the_perfect_crystal": {"nearest_atoms": "14 Ta at 2.82–3.27 Å", "ang_off_its_site": 0.0, "host_atoms_that_moved_over_0.3_bonds": 0, "Lowdin_charge_e": -0.32, "moment_added_to_the_cell_muB": 0.0, "atoms": ["Si 0.00 0.00 0.00", "Ta 1.63 2.30 0.00", "Ta -1.63 -2.30 0.00", "Ta 1.63 0.00 -2.31", "Ta -1.63 2.31 0.00", "Ta 1.63 -2.31 0.00", "Ta -1.63 0.00 2.31", "Ta 1.63 0.00 2.31", "Ta -1.63 0.00 -2.31", "Ta -3.26 0.00 0.00", "Ta 3.26 0.00 0.00", "Ta 0.00 2.31 2.31", "Ta 0.00 -2.31 -2.31", "Ta 0.00 2.31 -2.32", "Ta 0.00 -2.31 2.32"]}}, "run_times": ["PBEsol relaxation of the host alone in the dipole's cell, with a search for lower electronic states, in our DFT code (408 atoms): 94 s on one H100.", "a search of a defect's sites and shapes, with the learned potential PET-MAD, 2 runs (252 to 408 atoms): 68 to 215 s each on 16 vCPUs (AMD EPYC).", "PBEsol relaxation of the defect in the dipole's cell, with a search for lower electronic states, in our DFT code, 4 runs (408 atoms): 86 to 97 s each on one H100.", "PBEsol single point of the host alone in the dipole's cell, on a finer mesh, in our DFT code (408 atoms): 31 s on one H100.", "PBEsol single point of the defect in the dipole's cell, on a finer mesh, in our DFT code (408 atoms): 32 s on one H100.", "r²SCAN single point of the defect in the dipole's cell, with a search for lower electronic states, in our DFT code (408 atoms): 136 s on one H100.", "r²SCAN single point of the host alone in the dipole's cell, with a search for lower electronic states, in our DFT code (408 atoms): 131 s on one H100.", "RPBE single point of the defect in the dipole's cell, with a search for lower electronic states, in our DFT code (408 atoms): 80 s on one H100.", "RPBE single point of the host alone in the dipole's cell, with a search for lower electronic states, in our DFT code (408 atoms): 87 s on one H100.", "PBEsol relaxation of the host alone in the perfect supercell, with a search for lower electronic states, in our DFT code (252 atoms): 33 s on one H100.", "PBEsol relaxation of the defect in the perfect supercell, with a search for lower electronic states, in our DFT code (252 atoms): 39 s on one H100.", "PBEsol single point of the host alone in the perfect supercell, on a finer mesh, in our DFT code (252 atoms): 27 s on one H100.", "PBEsol single point of the defect in the perfect supercell, on a finer mesh, in our DFT code (252 atoms): 27 s on one H100.", "r²SCAN single point of the defect in the perfect supercell, with a search for lower electronic states, in our DFT code (252 atoms): 55 s on one H100.", "r²SCAN single point of the host alone in the perfect supercell, with a search for lower electronic states, in our DFT code (252 atoms): 57 s on one H100.", "RPBE single point of the defect in the perfect supercell, with a search for lower electronic states, in our DFT code (252 atoms): 33 s on one H100.", "RPBE single point of the host alone in the perfect supercell, with a search for lower electronic states, in our DFT code (252 atoms): 38 s on one H100."]}